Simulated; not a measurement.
{"material": "Ia-3 La₂O₃(110) on Pnma YScO₃(001)", "family": "junctions of semiconductors and insulators", "design": {"substrate": "YScO3", "film": "La2O3 Ia-3", "fit": 1}, "method": "One abrupt interface between two stoichiometric slabs in vacuum, at 0 K, with the film strained to the substrate. Indices are on the axes of each space group's standard setting. Each crystal was relaxed beforehand in r²SCAN+rVV10 in VASP. The learned potential PET-MAD ranked its faces and endings, and with D3 chose the arrangement, and but for magnetic metals and some other magnets set the film's thinning and inner displacements and each slab's far face, which DFT holds as they are. r²SCAN+rVV10 in our DFT code (PAW, 480 eV, dipole correction) relaxed up to 6 Å on each side of the interface, and the same atoms of each slab alone, for up to three pairs of endings. The values are those of the pair with the highest work of separation less the cost of its two cuts, which is the potential's less what the bare slabs gain in DFT. Band edges are those of the unstrained bulk crystals in HSE06, plus any spin–orbit shift from r²SCAN in VASP, lined up by the atoms' potentials in each slab's middle, and followed to the interface along any field there.", "check_against_measurements": {"summary": "The valence offsets were compared with published measurements on 103 pairs, whatever face was measured, and the conduction offsets on 40, many of them derived from measured gaps. They were 0.91 and 0.93 eV off (root mean square). Half of the valence offsets were within 0.38 eV, but 19 missed by over 1 eV, and the worst by 3.9 eV. Sorted afterwards, those with a face that is said to be made neutral by a partly filled plane, or with a warning of a field, did no better than predicting no change, and those with a gap of over 6 eV were about 1.2 eV off. The work and the dipole are unchecked. About a fifth of the library was added after this comparison: most of its magnets, ordered alloys and semimetals, every crystal of over 24 atoms, and those with Pr, Nd or a noble gas.", "properties": {"valence offset": {"bar": "missed, with a mean error in a change of 0.92 eV, against a bar of 0.35 and 1.76 for predicting no change", "least_change_taken_as_resolved": "0.95 eV"}, "conduction offset": {"bar": "missed, with a mean error in a change of 0.70 eV, against a bar of 0.35 and 1.42 for predicting no change", "least_change_taken_as_resolved": "0.95 eV"}}}, "warnings": ["Only those faces of La₂O₃ that have small cells were tried, so it may have one of lower energy.", "Nothing tests how far the two crystals would react in time, or whether this interface could be grown. Other faces, endings or oxygen contents can give very different values."], "caution": "Some of these results are doubtful; see the notes after them.", "substrate": {"formula": "YScO3", "space_group": "Pnma", "lattice_lengths_A": [5.715, 7.888, 5.417], "face": "(001)", "cells_in_the_ending": 1, "outer_planes_before_relaxing": "O₂, O at 0.3 Å, Y₂Sc₂ at 1.0 Å, O at 1.7 Å", "on_the_relaxed_bare_face": "each element's outermost atom lies at a depth of 0.0 Å for O, 0.6 Å for Y and 0.8 Å for Sc", "hse06_gap_eV": 6.3, "r2scan_rvv10_gap_without_spin_orbit_coupling_eV": 5.03, "spin_orbit_coupling_included": true, "bare_ionisation_energy_eV": 6.76, "bare_electron_affinity_eV": 0.46}, "film": {"formula": "La2O3", "space_group": "Ia-3", "lattice_lengths_A": [11.335, 11.335, 11.335], "face": "(110)", "cells_in_the_ending": 1, "outer_planes_before_relaxing": "La₃O₄, LaO₂ at 0.4 Å, LaO₃ at 2.0 Å, La₃O₃ at 2.4 Å", "on_the_relaxed_bare_face": "each element's outermost atom lies at a depth of 0.0 Å for La and 0.1 Å for O", "note": "The lattice lengths are the unstrained crystal's, and the bare levels the strained film's.", "hse06_gap_eV": 4.91, "r2scan_rvv10_gap_without_spin_orbit_coupling_eV": 3.78, "spin_orbit_coupling_included": true, "bare_ionisation_energy_eV": 5.06, "bare_electron_affinity_eV": 0.15}, "fit": "1 cell of La₂O₃(110) on 2 of YScO₃(001), with [1-1-1] along [110], in 90.2 Å² and 240 atoms; the film is strained by +0.8% and −1.6% in the plane and +0.4% along its normal", "values": {"valence_offset_eV": -0.0, "conduction_offset_eV": -1.4, "work_of_separation_J_per_m2": 1.76, "shortest_distance_across_A": 2.11, "interface_dipole_eV": -1.71, "alignment": "between types I and II, as the two valence edges are nearly level"}, "standard_errors": {}, "definitions": {"valence_offset_eV": "The film's valence edge less the substrate's.", "conduction_offset_eV": "The film's conduction edge less the substrate's.", "work_of_separation_J_per_m2": "The energy to part the interface into two relaxed slabs, with the film still strained.", "shortest_distance_across_A": "The shortest distance between an atom of the substrate and one of the film.", "interface_dipole_eV": "How far joining raises the film's levels against the substrate's, from where a common vacuum level puts them."}, "search": ["the learned potential PET-MAD, with D3's dispersion, relaxed 32 placings of 2 pairs of endings, and has a work of separation of 1.81 J/m² for this one", "YScO₃ ends, before relaxing and in one cell of its face, in O₂, O at 0.3 Å, Y₂Sc₂ at 1.0 Å, O at 1.7 Å", "La₂O₃ ends, before relaxing and in one cell of its face, in La₃O₄, LaO₂ at 0.4 Å, LaO₃ at 2.0 Å, La₃O₃ at 2.4 Å"], "other_endings": ["in the same DFT with La₂O₃ ending in LaO₃, La₃O₃ at 0.4 Å, La₃O₄ at 2.2 Å, LaO₂ at 2.5 Å, which ranks 0.38 J/m² behind: valence offset +0.22 eV, conduction offset −1.17 eV, dipole −1.36 eV and work of separation 1.38 J/m², with a bare ionisation energy of 5.18 eV for La₂O₃ and O–Y nearest across (its joined cell's furthest atom, of Y, moved 0.61 Å)"], "bonding": "shortest distance across 2.11 Å (O–Sc, the film's atom first); contacts within 1.17 times their covalent radii and 0.7 Å of both atoms' shortest: O–Sc 4.4 per nm² at 2.11–2.26 Å, La–O 8.9 per nm² at 2.29–2.84 Å, O–Y 3.3 per nm² at 2.35–2.59 Å", "structure": {"cell_A": [[5.715, 7.888, 0.0], [-5.715, 7.888, 0.0], [0.0, 0.0, 51.2]], "symbols": "O O O Y Sc Sc Y O O O O O O Y Sc Sc Y O O O O O O Y Sc Sc Y O O O O O O Y Sc Sc Y O O O O O O Y Sc Sc Y O O O O O O Y Sc Sc Y O O O O O O Y Sc Sc Y O O O O O O Y Sc Sc Y O O O O O O Y Sc Sc Y O O O O O O Y Sc Sc Y O O O O O O Y Sc Sc Y O O O O O O Y Sc Sc Y O O O O O O Y Sc Sc Y O O O O O O Y Sc Sc Y O O O O La O O La La O O La O La O O O La La O O O La O La O O La La O O La O La O O O La La O O O La O La O O La La O O La O La O O O La La O O O La O La O O La La O O La O La O O O La La O O O La O La O O La La O O La O La O O O La La O O O La", "substrate_atoms": 140, "positions_from_the_learned_potential_A": [[2.09, 3.76, 6.86], [-3.62, 8.07, 6.86], [0.33, 5.92, 7.12], [-2.64, 9.86, 7.6], [-5.49, 7.85, 7.64], [0.22, 3.98, 7.64], [2.61, 5.92, 7.63], [-0.37, 9.86, 7.89], [-1.65, 12.37, 8.71], [4.07, 7.34, 8.71], [1.08, 4.36, 9.4], [1.09, 7.46, 9.4], [-3.18, 9.86, 9.67], [-0.36, 13.8, 10.18], [-2.81, 7.87, 10.35], [-2.81, 11.85, 10.35], [0.38, 1.97, 10.46], [3.2, 5.92, 11.05], [-1.1, 11.26, 11.39], [-1.1, 8.46, 11.39], [1.76, 3.41, 12.02], [-3.96, 8.42, 12.02], [0.33, 5.92, 12.34], [-2.49, 9.86, 12.94], [0.0, 0.0, 13.04], [0.0, 3.94, 13.04], [2.49, 5.92, 13.15], [-0.33, 9.86, 13.75], [-1.76, 12.36, 14.07], [3.96, 7.36, 14.07], [1.1, 4.48, 14.73], [1.1, 7.36, 14.73], [-3.18, 9.86, 15.05], [-0.36, 13.8, 15.65], [-2.86, 7.89, 15.75], [-2.86, 11.83, 15.75], [0.36, 1.97, 15.86], [3.18, 5.92, 16.45], [-1.1, 11.3, 16.78], [-1.1, 8.42, 16.78], [1.76, 3.41, 17.44], [-3.96, 8.42, 17.44], [0.33, 5.92, 17.76], [-2.49, 9.86, 18.36], [0.0, 0.0, 18.46], [0.0, 3.94, 18.46], [2.49, 5.92, 18.56], [-0.33, 9.86, 19.16], [-1.76, 12.36, 19.49], [3.96, 7.36, 19.49], [1.1, 4.47, 20.15], [1.16, 7.3, 20.07], [-3.15, 9.86, 20.5], [-0.38, 13.76, 21.1], [-2.84, 7.91, 21.25], [-2.84, 11.83, 21.2], [0.4, 1.97, 21.28], [3.16, 5.96, 21.88], [-0.93, 11.55, 21.97], [-0.9, 8.14, 21.9], [1.69, 3.45, 22.81], [-3.84, 8.48, 22.97], [0.27, 5.89, 23.29], [-3.15, 10.22, 24.49], [-5.58, 7.85, 23.82], [-0.04, 3.95, 23.81], [2.46, 6.36, 23.95], [-0.91, 9.82, 24.25], [-2.02, 12.47, 24.76], [3.92, 7.81, 24.91], [2.09, 11.65, 6.86], [2.09, 8.07, 6.86], [0.33, 13.8, 7.12], [3.08, 9.86, 7.6], [0.22, 7.85, 7.64], [0.22, 11.87, 7.64], [-3.11, 5.92, 7.63], [-0.37, 1.97, 7.89], [-1.65, 4.49, 8.71], [-1.65, 7.34, 8.71], [1.08, 12.25, 9.4], [-4.63, 7.46, 9.4], [2.53, 9.86, 9.67], [-0.36, 5.91, 10.18], [2.9, 7.87, 10.35], [-2.81, 3.96, 10.35], [0.38, 9.86, 10.46], [-2.52, 5.92, 11.05], [-1.1, 3.38, 11.39], [4.61, 8.46, 11.39], [1.76, 11.3, 12.02], [1.76, 8.42, 12.02], [0.33, 13.8, 12.34], [3.22, 9.86, 12.94], [-0.0, 7.89, 13.04], [0.0, 11.83, 13.04], [-3.22, 5.92, 13.15], [-0.33, 1.97, 13.75], [-1.76, 4.48, 14.07], [-1.76, 7.36, 14.07], [1.1, 12.36, 14.73], [-4.61, 7.36, 14.73], [2.53, 9.86, 15.05], [-0.36, 5.92, 15.65], [2.86, 7.89, 15.75], [2.86, 11.83, 15.75], [0.36, 9.86, 15.86], [-2.53, 5.92, 16.45], [-1.1, 3.41, 16.78], [4.61, 8.42, 16.78], [1.76, 11.3, 17.44], [1.76, 8.42, 17.44], [0.33, 13.8, 17.76], [3.22, 9.86, 18.36], [-0.0, 7.89, 18.46], [0.0, 11.83, 18.46], [-3.22, 5.92, 18.56], [-0.33, 1.97, 19.16], [-1.76, 4.48, 19.49], [-1.76, 7.36, 19.49], [1.14, 12.42, 20.1], [-4.62, 7.38, 20.2], [2.51, 9.87, 20.5], [-0.37, 5.96, 21.03], [2.84, 7.87, 21.1], [2.83, 11.85, 21.12], [0.34, 9.86, 21.27], [-2.54, 5.87, 21.94], [-1.15, 3.4, 22.16], [4.64, 8.34, 22.15], [1.74, 11.31, 22.92], [1.74, 8.38, 22.83], [0.35, 13.75, 23.39], [3.31, 9.81, 23.55], [-0.34, 7.84, 23.78], [-0.26, 11.77, 23.87], [-3.18, 5.49, 24.0], [-0.09, 1.95, 24.18], [-1.84, 3.92, 24.95], [-1.86, 7.01, 24.98], [0.69, 13.71, 44.34], [1.98, 8.17, 44.3], [0.49, 9.95, 44.28], [1.22, 1.85, 44.17], [2.01, 11.84, 44.04], [2.07, 3.92, 44.09], [2.99, 6.07, 44.09], [-2.12, 5.66, 43.79], [-3.63, 7.59, 43.89], [3.41, 9.77, 43.72], [-0.84, 13.65, 42.57], [0.57, 4.15, 42.41], [0.92, 7.81, 42.31], [-2.21, 11.55, 42.36], [-0.49, 9.85, 42.17], [-0.46, 1.95, 42.28], [-2.17, 8.15, 42.07], [0.86, 11.94, 42.02], [-5.17, 7.67, 42.07], [-0.81, 6.1, 41.96], [3.58, 9.8, 40.49], [2.11, 4.15, 40.39], [3.7, 6.07, 40.42], [-2.45, 5.76, 40.25], [-3.64, 7.87, 40.18], [2.11, 7.89, 40.18], [0.9, 2.12, 40.13], [0.51, 9.68, 39.95], [2.08, 11.61, 39.95], [0.65, 5.94, 39.87], [-0.76, 1.75, 38.43], [-2.05, 8.09, 38.35], [-2.45, 11.72, 38.34], [-5.08, 7.58, 38.27], [-1.09, 13.8, 38.19], [-1.07, 5.91, 38.19], [0.63, 12.13, 38.11], [3.26, 7.98, 38.04], [-2.04, 3.73, 38.03], [-0.75, 10.07, 37.95], [0.64, 5.85, 36.49], [-3.62, 8.1, 36.42], [0.49, 2.13, 36.4], [0.92, 9.71, 36.27], [2.1, 3.94, 36.18], [2.1, 11.83, 36.18], [-2.42, 6.06, 36.1], [3.71, 5.75, 35.96], [2.11, 7.66, 35.94], [-2.15, 9.91, 35.88], [-0.76, 5.69, 34.41], [0.53, 12.03, 34.33], [-4.78, 7.78, 34.32], [-2.14, 3.63, 34.25], [-0.43, 1.96, 34.17], [-0.44, 9.85, 34.17], [3.57, 8.18, 34.09], [0.94, 4.04, 34.02], [0.53, 7.67, 34.01], [-0.75, 14.01, 33.94], [-2.15, 9.8, 32.47], [2.12, 12.04, 32.4], [-2.01, 6.07, 32.38], [3.29, 5.76, 32.24], [2.1, 7.88, 32.16], [-3.61, 7.88, 32.16], [0.91, 10.0, 32.07], [0.5, 1.8, 31.94], [2.08, 3.73, 31.92], [0.64, 13.85, 31.85], [-0.77, 9.57, 30.41], [3.63, 8.0, 30.26], [-2.46, 3.87, 30.28], [0.65, 7.51, 30.44], [-1.09, 5.95, 30.08], [-1.03, 13.74, 30.14], [0.64, 4.19, 29.92], [-2.55, 7.94, 30.01], [-2.06, 11.57, 29.98], [-0.84, 2.17, 30.0], [0.6, 13.84, 28.36], [2.0, 7.94, 28.49], [0.59, 10.16, 28.64], [0.76, 1.69, 28.32], [2.05, 11.84, 28.06], [2.19, 3.7, 28.11], [3.17, 5.92, 27.98], [-2.15, 5.64, 27.91], [-3.38, 7.74, 27.75], [3.39, 9.81, 27.89], [-0.74, 13.81, 26.39], [0.95, 3.82, 25.83], [0.93, 7.58, 25.44], [-2.53, 9.84, 26.74], [-0.25, 9.53, 26.53], [-0.57, 1.83, 26.42], [-0.36, 7.6, 27.9], [0.68, 11.92, 25.83], [-4.9, 7.7, 25.85], [-0.44, 5.85, 26.37]], "relaxed_positions_A": [[2.09, 3.76, 6.86], [-3.62, 8.07, 6.86], [0.33, 5.92, 7.12], [-2.64, 9.86, 7.6], [-5.49, 7.85, 7.64], [0.22, 3.98, 7.64], [2.61, 5.92, 7.63], [-0.37, 9.86, 7.89], [-1.65, 12.37, 8.71], [4.07, 7.34, 8.71], [1.08, 4.36, 9.4], [1.09, 7.46, 9.4], [-3.18, 9.86, 9.67], [-0.36, 13.8, 10.18], [-2.81, 7.87, 10.35], [-2.81, 11.85, 10.35], [0.38, 1.97, 10.46], [3.2, 5.92, 11.05], [-1.1, 11.26, 11.39], [-1.1, 8.46, 11.39], [1.76, 3.41, 12.02], [-3.96, 8.42, 12.02], [0.33, 5.92, 12.34], [-2.49, 9.86, 12.94], [0.0, 0.0, 13.04], [0.0, 3.94, 13.04], [2.49, 5.92, 13.15], [-0.33, 9.86, 13.75], [-1.76, 12.36, 14.07], [3.96, 7.36, 14.07], [1.1, 4.48, 14.73], [1.1, 7.36, 14.73], [-3.18, 9.86, 15.05], [-0.36, 13.8, 15.65], [-2.86, 7.89, 15.75], [-2.86, 11.83, 15.75], [0.36, 1.97, 15.86], [3.18, 5.92, 16.45], [-1.1, 11.3, 16.78], [-1.1, 8.42, 16.78], [1.76, 3.41, 17.44], [-3.96, 8.42, 17.44], [0.33, 5.92, 17.76], [-2.49, 9.86, 18.36], [0.0, 0.0, 18.46], [0.0, 3.94, 18.46], [2.49, 5.92, 18.56], [-0.33, 9.86, 19.16], [-1.76, 12.36, 19.49], [3.96, 7.36, 19.49], [1.11, 4.46, 20.15], [1.16, 7.3, 20.06], [-3.14, 9.86, 20.49], [-0.38, 13.77, 21.1], [-2.84, 7.91, 21.25], [-2.84, 11.83, 21.21], [0.41, 1.96, 21.28], [3.15, 5.96, 21.89], [-0.92, 11.57, 21.96], [-0.9, 8.14, 21.88], [1.71, 3.46, 22.82], [-3.83, 8.49, 22.96], [0.28, 5.9, 23.29], [-3.15, 10.21, 24.51], [-5.57, 7.86, 23.82], [-0.03, 3.95, 23.8], [2.46, 6.37, 23.96], [-0.92, 9.82, 24.23], [-2.01, 12.48, 24.76], [3.92, 7.83, 24.9], [2.09, 11.65, 6.86], [2.09, 8.07, 6.86], [0.33, 13.8, 7.12], [3.08, 9.86, 7.6], [0.22, 7.85, 7.64], [0.22, 11.87, 7.64], [-3.11, 5.92, 7.63], [-0.37, 1.97, 7.89], [-1.65, 4.49, 8.71], [-1.65, 7.34, 8.71], [1.08, 12.25, 9.4], [-4.63, 7.46, 9.4], [2.53, 9.86, 9.67], [-0.36, 5.91, 10.18], [2.9, 7.87, 10.35], [-2.81, 3.96, 10.35], [0.38, 9.86, 10.46], [-2.52, 5.92, 11.05], [-1.1, 3.38, 11.39], [4.61, 8.46, 11.39], [1.76, 11.3, 12.02], [1.76, 8.42, 12.02], [0.33, 13.8, 12.34], [3.22, 9.86, 12.94], [0.0, 7.89, 13.04], [0.0, 11.83, 13.04], [-3.22, 5.92, 13.15], [-0.33, 1.97, 13.75], [-1.76, 4.48, 14.07], [-1.76, 7.36, 14.07], [1.1, 12.36, 14.73], [-4.61, 7.36, 14.73], [2.53, 9.86, 15.05], [-0.36, 5.92, 15.65], [2.86, 7.89, 15.75], [2.86, 11.83, 15.75], [0.36, 9.86, 15.86], [-2.53, 5.92, 16.45], [-1.1, 3.41, 16.78], [4.61, 8.42, 16.78], [1.76, 11.3, 17.44], [1.76, 8.42, 17.44], [0.33, 13.8, 17.76], [3.22, 9.86, 18.36], [0.0, 7.89, 18.46], [0.0, 11.83, 18.46], [-3.22, 5.92, 18.56], [-0.33, 1.97, 19.16], [-1.76, 4.48, 19.49], [-1.76, 7.36, 19.49], [1.14, 12.42, 20.1], [-4.62, 7.39, 20.2], [2.52, 9.87, 20.51], [-0.38, 5.95, 21.03], [2.84, 7.86, 21.1], [2.82, 11.86, 21.12], [0.34, 9.87, 21.28], [-2.55, 5.87, 21.95], [-1.14, 3.4, 22.15], [4.64, 8.34, 22.14], [1.74, 11.31, 22.92], [1.73, 8.39, 22.83], [0.34, 13.76, 23.4], [3.32, 9.81, 23.53], [-0.34, 7.85, 23.77], [-0.27, 11.77, 23.87], [-3.2, 5.47, 24.02], [-0.07, 1.95, 24.15], [-1.84, 3.92, 24.94], [-1.86, 7.02, 24.96], [0.68, 13.71, 44.38], [1.97, 8.17, 44.34], [0.48, 9.95, 44.32], [1.22, 1.85, 44.21], [2.0, 11.84, 44.08], [2.06, 3.92, 44.13], [2.99, 6.06, 44.13], [-2.13, 5.66, 43.83], [-3.64, 7.59, 43.93], [3.4, 9.77, 43.76], [-0.85, 13.65, 42.61], [0.56, 4.15, 42.45], [0.91, 7.8, 42.35], [-2.22, 11.55, 42.4], [-0.49, 9.85, 42.2], [-0.46, 1.95, 42.32], [-2.17, 8.15, 42.1], [0.86, 11.94, 42.06], [-5.18, 7.67, 42.11], [-0.81, 6.1, 41.99], [3.58, 9.8, 40.53], [2.1, 4.15, 40.43], [3.69, 6.07, 40.46], [-2.45, 5.75, 40.29], [-3.65, 7.87, 40.21], [2.1, 7.89, 40.22], [0.9, 2.11, 40.17], [0.5, 9.68, 39.99], [2.08, 11.61, 39.99], [0.64, 5.94, 39.91], [-0.77, 1.75, 38.47], [-2.05, 8.09, 38.39], [-2.46, 11.72, 38.38], [-5.09, 7.58, 38.31], [-1.1, 13.8, 38.23], [-1.08, 5.91, 38.23], [0.63, 12.13, 38.15], [3.26, 7.97, 38.08], [-2.05, 3.73, 38.07], [-0.76, 10.07, 37.99], [0.63, 5.85, 36.52], [-3.63, 8.1, 36.46], [0.49, 2.12, 36.43], [0.91, 9.71, 36.3], [2.09, 3.94, 36.22], [2.09, 11.83, 36.22], [-2.43, 6.06, 36.14], [3.7, 5.74, 36.0], [2.1, 7.66, 35.98], [-2.16, 9.91, 35.91], [-0.77, 5.69, 34.44], [0.53, 12.03, 34.37], [-4.78, 7.78, 34.36], [-2.15, 3.63, 34.29], [-0.44, 1.96, 34.21], [-0.45, 9.85, 34.21], [3.56, 8.18, 34.13], [0.93, 4.04, 34.06], [0.53, 7.67, 34.05], [-0.76, 14.01, 33.97], [-2.16, 9.8, 32.5], [2.11, 12.04, 32.43], [-2.02, 6.07, 32.42], [3.28, 5.76, 32.28], [2.09, 7.88, 32.2], [-3.62, 7.88, 32.2], [0.91, 10.0, 32.11], [0.49, 1.8, 31.98], [2.07, 3.72, 31.96], [0.63, 13.85, 31.89], [-0.77, 9.56, 30.44], [3.63, 7.99, 30.28], [-2.46, 3.85, 30.3], [0.65, 7.51, 30.47], [-1.11, 5.94, 30.11], [-1.04, 13.74, 30.17], [0.63, 4.19, 29.93], [-2.56, 7.95, 30.04], [-2.06, 11.57, 30.0], [-0.83, 2.16, 30.02], [0.59, 13.84, 28.36], [2.0, 7.95, 28.52], [0.59, 10.16, 28.64], [0.75, 1.69, 28.32], [2.05, 11.84, 28.08], [2.19, 3.7, 28.13], [3.17, 5.93, 27.99], [-2.14, 5.62, 27.93], [-3.37, 7.74, 27.78], [3.4, 9.81, 27.9], [-0.74, 13.82, 26.38], [0.94, 3.85, 25.84], [0.93, 7.59, 25.43], [-2.52, 9.85, 26.74], [-0.25, 9.53, 26.53], [-0.57, 1.84, 26.4], [-0.4, 7.63, 27.9], [0.69, 11.94, 25.82], [-4.89, 7.7, 25.83], [-0.45, 5.86, 26.36]], "largest_force_eV_per_A": 0.014}, "notes_on_the_results": {"warnings": ["The joined cell has rearranged, moving an atom of O in La₂O₃ by 2.6 Å, and another search could end elsewhere."]}, "run_times": ["structure search with the learned potential PET-MAD and D3 (240 atoms): 636 s on 16 vCPUs (AMD EPYC).", "r²SCAN+rVV10 potentials and edges of a bulk crystal in our DFT code, 2 runs (20 to 40 atoms): 13 to 14 s each on 16 vCPUs (AMD EPYC).", "HSE06 band edges of a bulk crystal in our DFT code, 2 runs (20 to 40 atoms): 14 to 18 s each on 60 vCPUs (AMD EPYC).", "r²SCAN+rVV10 relaxation of a slab in our DFT code, 5 runs (100 to 240 atoms): 122 to 1,838 s each on 16 vCPUs (Intel Xeon).", "r²SCAN+rVV10 single point of a slab in our DFT code, 5 runs (100 to 240 atoms): 44 to 359 s each on 16 vCPUs (Intel Xeon)."]}